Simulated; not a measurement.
{"formula": "BaPd2O3", "space_group": "I4_1/amd", "property": "orbital make-up of the electronic states", "method": {"name": "r²SCAN, with Löwdin's projections of the states", "program": "our DFT code", "known_error": "In our tests on 61 crystals, our DFT code and VASP agreed within 0.05 eV on a centre and 1 point on a share nine times in ten, but another choice of orbitals often changes a share by 10 to 60% of itself, and typically moves a centre by 0.1 eV, or by 0.3 for an early metal's d and 0.7 for a metal's p."}, "notes": ["Our DFT code projects the states on free atoms' orbitals, made orthogonal by Löwdin's method, and our own script averages over energy, so counts and shares are approximate.", "A shell's centre is the mean energy of the middle 80% of its filled states, over all its element's atoms, and its marks are the means around their 10% and 90% points. Its count includes its share of the bonds, so a formally empty shell has one too.", "What a shell has below the lowest energy that is counted, as in the 2s bands of N, O and F, is left out, so its count can be short.", "Energies are from the valence-band top, and states are counted down to −12 eV, or −17 for Ba 5p. A shell may have gaps between its marks, so its centre is a mean and needn't be a level. Weight in a distant band can pull a mark far out, and the centre too.", "The shares of the highest filled and the lowest empty state are means over any states that are degenerate with them. Those within 0.3 eV can differ, since a flatter band nearby can outweigh that state.", "The rest of the states lies in shells that aren't named, such as most elements' outer s, or in no orbital, as between the atoms. Most metals' empty p shells aren't projected on, so their neighbours' counts and shares take in part of that weight.", "The empty d shell of Ba is projected on for the shares, and not for the counts.", "The d shell of Ba is wide enough to take in part of the neighbours' states, so its weight in the filled states can be too high.", "These states are calculated without spin–orbit coupling, which would split Ba 5p.", "The remaining notes are on the crystal's structure and ground state.", "In our tests on compounds of Rh, Ir, Pd, Pt or Au with oxygen or a halogen, the gap in r²SCAN was typically 30 to 50% narrower than HSE06's, which may itself be too wide."], "structure": {"origin_choice": 2, "cell": {"a": 5.927, "c": 10.767}, "sites": [["Ba", "4a", 0, 0.75, 0.125], ["Pd", "8d", 0, 0, 0.5], ["O", "4b", 0, 0.25, 0.375], ["O", "8e", 0, 0.25, 0.1212]], "relaxed_in": "r²SCAN", "starting_structure": "a guess, made by putting other elements into another crystal's structure, and relaxing or resizing it with learned potentials"}, "values": {"filled_shells": {"Ba 5p": {"electrons_per_atom": 5.9, "centre_eV": -12.08, "lower_mark_eV": -12.3, "upper_mark_eV": -11.5}, "Pd 4d": {"electrons_per_atom": 8.6, "centre_eV": -2.41, "lower_mark_eV": -5.8, "upper_mark_eV": -0.7}, "O 2p": {"electrons_per_atom": 5.0, "centre_eV": -3.66, "lower_mark_eV": -6.6, "upper_mark_eV": -0.7}}, "shares_within_0.3_eV_of_the_valence_band_top_percent": {"O 2p": 48, "Pd 4d": 46, "Ba 5d": 4, "the rest": 2}, "shares_within_0.3_eV_of_the_conduction_band_bottom_percent": {"Pd 4d": 57, "O 2p": 22, "Ba 5d": 5, "the rest": 16}, "shares_of_the_highest_filled_state_percent": {"O 2p": 54, "Pd 4d": 43, "the rest": 2}, "shares_of_the_lowest_empty_state_percent": {"Pd 4d": 58, "O 2p": 19, "Ba 5d": 8, "the rest": 16}}, "ground_state": {"method": "r²SCAN", "program": "our DFT code", "energy_above_hull_meV_per_atom": 9, "magnetic_order": "none"}, "notes_on_the_results": {"notes": ["The highest energy at which Ba 5p holds most of the states is −11.70 eV, and the next band begins 3.70 eV above that.", "The remaining notes are on the crystal's structure and ground state.", "The crystal's relaxation began in space group P4_12_12 with 24 atoms in the primitive cell, and ended within 0.03 Å of the higher symmetry of space group I4_1/amd."]}, "run_times": {"this_property": ["Our DFT code, r²SCAN single point with density of states, 2 runs (12 atoms, 5×5×5 k-mesh, 11×11×11 k-mesh for the density of states): 13 to 15 s each on 16 vCPUs (AMD EPYC).", "Of these, the runs added for the analysis of the shells (methods run: r²SCAN) used 4.0 vCPU-minutes.", "Of these, the runs added for the analysis of the band edges (methods run: r²SCAN) used 3.5 vCPU-minutes.", "A calculation may also rest on runs that weren't added for it."]}}